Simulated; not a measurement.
{"material": "P-6m2 MoC(10-10) on R-3m CaCN₂(01-12)", "family": "metals on semiconductors and insulators", "design": {"substrate": "CaCN2", "film": "MoC", "fit": 1}, "method": "One abrupt interface between two stoichiometric slabs in vacuum, at 0 K, with the film strained to the substrate. Indices are on the axes of each space group's standard setting. Each crystal was relaxed beforehand in r²SCAN+rVV10 in VASP. The learned potential PET-MAD ranked its faces and endings, and with D3 chose the arrangement, and but for magnetic metals and some other magnets set the film's thinning and inner displacements and each slab's far face, which DFT holds as they are. r²SCAN+rVV10 in our DFT code (PAW, 480 eV, dipole correction) relaxed up to 6 Å on each side of the interface, and the same atoms of each slab alone, for up to three pairs of endings. The values are those of the pair with the highest work of separation less the cost of its two cuts, which is the potential's less what the bare slabs gain in DFT. Band edges are those of the unstrained bulk crystals in HSE06, plus any spin–orbit shift from r²SCAN in VASP, lined up by the atoms' potentials in each slab's middle, and followed to the interface along any field there.", "check_against_measurements": {"summary": "The barriers were compared with published measurements on 249 pairs, whatever face was measured and with a pair's two barriers related by its measured gap, and were 0.45 eV off for electrons and 0.53 for holes (root mean square), with the largest misses on wide gaps. Their differences between two substrates under one metal beat predicting none, though for electrons only narrowly without the gaps of over 5 eV, but those between two metals on one substrate didn't: they were 0.44 eV off against 0.38, though 70% of those measured at 0.2 eV or more had the right sign. The works were compared with those of 62 pairs, mostly from liquid drops on ceramics or glass and then raised by 28% (the median by which the solid metals' calculated surface energies exceed their liquids' measured surface tensions), and were 0.76 J/m² too high on average, most of all on nitrides, SiC and diamond, and their differences were worse than predicting none (1.04 against 0.54 J/m²). The dipole is unchecked. Where two metals' barriers were calculated to differ by 0.65 eV or more, the measured difference was typically a third of that, so a ranking of metals is the calculation's, and may not hold in real contacts. The 25 electron barriers that were calculated at 0.6 eV or less, with 1.5 eV or more for holes, were 0.5 eV too low on average. About a fifth of the library was added after this comparison: most of its magnets, ordered alloys and semimetals, every crystal of over 24 atoms, and those with Pr, Nd or a noble gas. Eleven electron barriers with those metals, seven of them Cr's, were then 0.77 eV off, or 0.43 without Cr on BN, which was 2.2 eV too low. Three more were stopped unfinished.", "properties": {"electron barrier": {"bar": "missed, with an error in a change of substrate of 0.63 eV, against a bar of 0.40 and 1.31 for predicting no change", "least_change_taken_as_resolved": "0.65 eV"}, "hole barrier": {"bar": "missed, with an error in a change of substrate of 0.80 eV, against a bar of 0.40 and 1.71 for predicting no change", "least_change_taken_as_resolved": "0.8 eV"}}, "failed": {"a barrier's change between two metals on one substrate": "an error of 0.44 eV, against a bar of 0.40 and 0.38 for predicting no change", "work of separation": "an error in a change of 1.04 J/m², against a bar of 0.45 and 0.54 for predicting no change"}}, "known_limit": "Against measurements of liquid metals on crystals with a gap, this method's works of separation did worse than predicting no change. They are those of ideal, clean faces, and can be many times the measured ones, above all on diamond, SiC and nitrides. Our DFT code often warns that a k-mesh, which is shifted off Γ, lacks the crystal's symmetry. For 107 bulk crystals with that warning, the HSE06 gaps were within 0.1 eV of VASP's. Its effect on the slabs is untested.", "warnings": ["Nothing tests how far the two crystals would react in time, or whether this interface could be grown. Other faces, endings or oxygen contents can give very different values."], "substrate": {"formula": "CaCN2", "space_group": "R-3m", "lattice_lengths_A": [3.667, 3.667, 14.834], "face": "(01-12)", "cells_in_the_ending": 1, "outer_planes_before_relaxing": "N, CaC at 0.5 Å, N at 1.0 Å, N at 2.9 Å", "on_the_relaxed_bare_face": "each element's outermost atom lies at a depth of 0.0 Å for N, 0.4 Å for C and 0.4 Å for Ca", "hse06_gap_eV": 4.85, "r2scan_rvv10_gap_without_spin_orbit_coupling_eV": 3.92, "spin_orbit_coupling_included": false, "bare_ionisation_energy_eV": 5.4, "bare_electron_affinity_eV": 0.55}, "film": {"formula": "MoC", "space_group": "P-6m2", "lattice_lengths_A": [2.909, 2.909, 2.82], "face": "(10-10)", "cells_in_the_ending": 1, "outer_planes_before_relaxing": "C, Mo at 0.8 Å, C at 2.5 Å", "on_the_relaxed_bare_face": "each element's outermost atom lies at a depth of 0.0 Å for C and 0.6 Å for Mo", "note": "The lattice lengths are the unstrained crystal's, and the bare levels the strained film's.", "bare_work_function_eV": 5.44}, "fit": "12 cells of MoC(10-10) on 5 of CaCN₂(01-12), with [1-21-1] along [4-3-11], in 98.6 Å² and 260 atoms; the film is strained by +1.1% and −0.8% in the plane and −0.1% along its normal", "values": {"electron_barrier_eV": 2.59, "hole_barrier_eV": 2.27, "work_of_separation_J_per_m2": 0.85, "shortest_distance_across_A": 1.48, "interface_dipole_eV": 2.3}, "standard_errors": {}, "definitions": {"electron_barrier_eV": "The substrate's conduction edge less the Fermi level.", "hole_barrier_eV": "The Fermi level less the substrate's valence edge.", "work_of_separation_J_per_m2": "The energy to part the interface into two relaxed slabs, with the film still strained.", "shortest_distance_across_A": "The shortest distance between an atom of the substrate and one of the film.", "interface_dipole_eV": "How far joining raises the film's levels against the substrate's, from where a common vacuum level puts them."}, "search": ["the learned potential PET-MAD, with D3's dispersion, relaxed 32 placings, and has a work of separation of 0.96 J/m² for this one", "CaCN₂ ends, before relaxing and in one cell of its face, in N, CaC at 0.5 Å, N at 1.0 Å, N at 2.9 Å", "MoC ends, before relaxing and in one cell of its face, in C, Mo at 0.8 Å, C at 2.5 Å"], "other_endings": [], "bonding": "shortest distance across 1.48 Å (C–N, the film's atom first); contacts within 1.17 times their covalent radii and 0.7 Å of both atoms' shortest: C–N 3.0 per nm² at 1.48–1.50 Å, C–Ca 5.1 per nm² at 2.63–2.93 Å, Mo–Ca 2.0 per nm² at 3.17–3.29 Å", "structure": {"cell_A": [[-7.334, 5.379, 0.0], [-3.667, -10.758, 0.0], [0.0, 0.0, 44.8]], "symbols": "N Ca C N N Ca C N N Ca C N N Ca C N N Ca C N N Ca C N N Ca C N N Ca C N N Ca C N N Ca C N N Ca C N N Ca C N N Ca C N N Ca C N N Ca C N N Ca C N N Ca C N N Ca C N N Ca C N N Ca C N N Ca C N N Ca C N N Ca C N N Ca C N N Ca C N N Ca C N N Ca C N N Ca C N N Ca C N N Ca C N N Ca C N N Ca C N N Ca C N N Ca C N N Ca C N Mo C Mo C Mo C Mo C Mo C Mo C Mo C Mo C Mo C Mo C Mo C Mo C Mo C Mo C Mo C Mo C Mo C Mo C Mo C Mo C Mo C Mo C Mo C Mo C Mo C Mo C Mo C Mo C Mo C Mo C Mo C Mo C Mo C Mo C Mo C Mo C Mo C Mo C Mo C Mo C Mo C Mo C Mo C Mo C Mo C Mo C Mo C Mo C Mo C Mo C Mo C Mo C Mo C Mo C Mo C Mo C Mo C Mo C Mo C Mo C", "substrate_atoms": 140, "positions_from_the_learned_potential_A": [[-5.5, -3.7, 6.85], [-7.33, -2.23, 7.29], [-5.5, -4.86, 7.22], [-5.5, -0.65, 7.61], [-7.33, -2.41, 9.69], [-5.5, -0.86, 10.11], [-7.33, -3.55, 10.15], [-3.67, -4.68, 10.61], [-5.5, -1.18, 12.57], [-7.33, -5.0, 13.06], [-5.5, -2.31, 13.06], [-5.5, -3.44, 13.54], [-7.33, -5.31, 15.49], [-5.5, -3.75, 15.98], [-7.33, -1.06, 15.98], [-3.67, -2.19, 16.46], [-5.5, -4.06, 18.41], [-7.33, -2.5, 18.9], [-5.5, -5.19, 18.9], [-5.5, -0.94, 19.38], [-7.33, -2.78, 21.37], [-5.5, -1.18, 21.74], [-7.3, -3.88, 21.89], [-3.71, -5.01, 22.47], [-5.5, -1.66, 24.15], [-7.42, -5.27, 24.85], [-5.2, -2.53, 24.91], [-4.87, -3.49, 25.65], [-5.5, 1.68, 6.85], [-7.33, 3.15, 7.29], [-5.5, 0.52, 7.22], [-9.16, -6.03, 7.61], [-7.33, 2.97, 9.69], [-9.17, -6.23, 10.11], [-7.33, 1.83, 10.15], [-3.67, 0.7, 10.61], [-9.17, -6.56, 12.57], [-7.33, 0.38, 13.06], [-5.5, 3.07, 13.06], [-5.5, 1.94, 13.54], [-7.33, 0.07, 15.49], [-5.5, 1.63, 15.98], [-7.33, 4.32, 15.98], [-7.33, -7.57, 16.46], [-5.5, 1.32, 18.41], [-7.33, 2.88, 18.9], [-5.5, 0.19, 18.9], [-9.17, -6.32, 19.38], [-7.3, 2.61, 21.38], [-9.16, -6.54, 21.84], [-7.32, 1.47, 21.85], [-3.59, 0.31, 22.33], [-5.45, 3.95, 24.28], [-7.28, -0.01, 24.77], [-5.48, 2.72, 24.46], [-5.51, 1.53, 24.62], [-1.83, -3.7, 6.85], [-3.66, -2.23, 7.29], [-1.83, -4.86, 7.22], [-1.83, -0.65, 7.61], [-3.67, -2.41, 9.69], [-1.83, -0.86, 10.11], [-3.67, -3.55, 10.15], [-7.33, 0.7, 10.61], [-1.83, -1.18, 12.57], [-3.67, -5.0, 13.06], [-1.83, -2.31, 13.06], [-1.83, -3.44, 13.54], [-3.67, -5.31, 15.49], [-1.83, -3.75, 15.98], [-3.67, -1.06, 15.98], [-7.33, 3.19, 16.46], [-1.83, -4.06, 18.41], [-3.67, -2.5, 18.9], [-1.83, -5.19, 18.9], [-1.83, -0.94, 19.38], [-3.68, -2.81, 21.38], [-1.82, -1.26, 21.8], [-3.7, -3.9, 21.93], [-7.35, 0.34, 22.31], [-1.87, -1.78, 24.31], [-3.63, -5.54, 24.87], [-1.85, -2.77, 24.99], [-1.81, -3.89, 25.59], [-5.5, -9.08, 6.85], [-7.33, -7.61, 7.29], [-1.83, 0.52, 7.22], [-5.5, -6.03, 7.61], [-7.33, -7.79, 9.69], [-5.5, -6.23, 10.11], [-3.67, 1.83, 10.15], [-3.67, -10.06, 10.61], [-5.5, -6.56, 12.57], [-3.67, 0.38, 13.06], [-5.5, -7.69, 13.06], [-5.5, -8.82, 13.54], [-3.67, 0.07, 15.49], [-5.5, -9.13, 15.98], [-7.33, -6.44, 15.98], [-3.67, -7.57, 16.46], [-1.83, 1.32, 18.41], [-7.33, -7.88, 18.9], [-1.83, 0.19, 18.9], [-5.5, -6.32, 19.38], [-3.67, 2.58, 21.39], [-5.5, -6.58, 21.77], [-3.63, 1.45, 21.86], [-3.78, -10.41, 22.46], [-5.53, -6.98, 24.19], [-3.73, 0.02, 24.74], [-5.86, -7.86, 24.93], [-6.22, -8.81, 25.66], [-9.17, -3.7, 6.85], [-3.66, -7.61, 7.29], [-9.16, -4.86, 7.22], [-9.16, -0.65, 7.61], [-3.67, -7.79, 9.69], [-9.17, -0.86, 10.11], [-3.67, -8.93, 10.15], [-7.33, -4.68, 10.61], [-9.17, -1.18, 12.57], [-3.67, -10.38, 13.06], [-9.17, -2.31, 13.06], [-9.17, -3.44, 13.54], [-3.67, -10.69, 15.49], [-9.17, -3.75, 15.98], [-3.67, -6.44, 15.98], [-7.33, -2.19, 16.46], [-9.17, -4.06, 18.41], [-3.67, -7.88, 18.9], [-9.17, -5.19, 18.9], [-9.17, -0.94, 19.38], [-3.68, -8.19, 21.41], [-9.18, -1.19, 21.8], [-3.73, -9.3, 21.94], [-7.26, -5.0, 22.41], [-9.11, -1.43, 24.19], [-10.92, -5.41, 24.88], [-9.16, -2.61, 24.52], [-9.21, -3.77, 24.85], [-10.11, -5.97, 37.95], [-5.53, 2.99, 37.25], [-8.74, -6.42, 35.53], [-4.15, 2.54, 34.68], [-10.11, -5.97, 33.01], [-5.53, 2.99, 32.17], [-8.73, -6.42, 30.51], [-4.13, 2.53, 29.67], [-7.35, -6.85, 27.98], [-5.52, 3.0, 27.48], [-1.86, 0.3, 37.95], [-0.94, -1.49, 37.25], [-0.49, -0.14, 35.53], [-6.9, 3.44, 34.68], [-1.86, 0.3, 33.01], [-0.94, -1.49, 32.17], [-0.49, -0.14, 30.51], [-6.91, 3.43, 29.73], [-10.11, -5.95, 28.03], [-0.94, -1.5, 27.43], [-4.61, 1.2, 37.95], [-3.69, -0.6, 37.25], [-3.24, 0.75, 35.53], [-2.32, -1.04, 34.68], [-4.61, 1.2, 33.01], [-3.69, -0.6, 32.17], [-3.24, 0.76, 30.5], [-2.34, -1.05, 29.68], [-1.85, 0.28, 28.0], [-3.69, -0.61, 27.23], [-7.36, 2.1, 37.95], [-6.44, 0.3, 37.25], [-5.99, 1.65, 35.53], [-5.07, -0.15, 34.68], [-7.36, 2.1, 33.01], [-6.44, 0.3, 32.17], [-5.98, 1.64, 30.5], [-5.06, -0.15, 29.67], [-4.62, 1.17, 27.97], [-6.44, 0.3, 27.34], [-2.78, -2.39, 37.95], [-1.86, -4.18, 37.25], [-1.4, -2.83, 35.53], [-7.82, 0.75, 34.68], [-2.78, -2.39, 33.01], [-1.86, -4.18, 32.17], [-1.41, -2.84, 30.5], [-7.84, 0.75, 29.66], [-7.33, 2.12, 28.0], [-1.88, -4.11, 27.06], [-5.53, -1.49, 37.95], [-4.61, -3.29, 37.25], [-4.15, -1.94, 35.53], [-3.24, -3.73, 34.68], [-5.53, -1.49, 33.01], [-4.61, -3.29, 32.17], [-4.15, -1.94, 30.49], [-3.24, -3.72, 29.63], [-2.79, -2.33, 27.97], [-4.65, -3.32, 27.1], [-8.28, -0.59, 37.95], [-7.36, -2.39, 37.25], [-6.9, -1.04, 35.53], [-5.99, -2.84, 34.68], [-8.28, -0.59, 33.01], [-7.36, -2.39, 32.17], [-6.91, -1.04, 30.49], [-5.97, -2.84, 29.67], [-5.53, -1.45, 27.97], [-7.36, -2.37, 27.42], [-3.69, -5.08, 37.95], [-2.78, -6.87, 37.25], [-2.32, -5.52, 35.53], [-8.74, -1.94, 34.68], [-3.7, -5.08, 33.01], [-2.78, -6.87, 32.17], [-2.32, -5.52, 30.49], [-8.75, -1.94, 29.69], [-8.27, -0.6, 27.97], [-2.79, -6.83, 27.4], [-6.44, -4.18, 37.95], [-5.53, -5.98, 37.25], [-5.07, -4.63, 35.53], [-4.15, -6.42, 34.68], [-6.45, -4.18, 33.01], [-5.53, -5.97, 32.17], [-5.06, -4.62, 30.5], [-4.18, -6.43, 29.69], [-3.72, -5.1, 28.0], [-5.52, -5.96, 27.26], [-9.19, -3.28, 37.95], [-8.28, -5.08, 37.25], [-7.82, -3.73, 35.53], [-6.9, -5.53, 34.68], [-9.2, -3.28, 33.01], [-8.28, -5.08, 32.17], [-7.82, -3.73, 30.49], [-6.88, -5.54, 29.69], [-6.47, -4.19, 28.0], [-8.27, -5.11, 27.42], [-4.61, -7.76, 37.95], [-3.69, -9.56, 37.25], [-3.24, -8.21, 35.53], [-9.65, -4.63, 34.68], [-4.61, -7.76, 33.01], [-3.69, -9.56, 32.17], [-3.24, -8.21, 30.5], [-9.66, -4.61, 29.69], [-9.21, -3.28, 27.97], [-3.72, -9.57, 27.32], [-7.36, -6.87, 37.95], [-6.44, -8.66, 37.25], [-5.99, -7.32, 35.53], [-5.07, -9.11, 34.68], [-7.36, -6.87, 33.01], [-6.44, -8.66, 32.17], [-5.99, -7.32, 30.51], [-5.08, -9.11, 29.66], [-4.58, -7.75, 27.98], [-6.41, -8.68, 27.12]], "relaxed_positions_A": [[-5.5, -3.7, 6.85], [-7.33, -2.23, 7.29], [-5.5, -4.86, 7.22], [-5.5, -0.65, 7.61], [-7.33, -2.41, 9.69], [-5.5, -0.86, 10.11], [-7.33, -3.55, 10.15], [-3.67, -4.68, 10.61], [-5.5, -1.18, 12.57], [-7.33, -5.0, 13.06], [-5.5, -2.31, 13.06], [-5.5, -3.44, 13.54], [-7.33, -5.31, 15.49], [-5.5, -3.75, 15.98], [-7.33, -1.06, 15.98], [-3.67, -2.19, 16.46], [-5.5, -4.06, 18.41], [-7.33, -2.5, 18.9], [-5.5, -5.19, 18.9], [-5.5, -0.94, 19.38], [-7.33, -2.78, 21.32], [-5.5, -1.19, 21.76], [-7.29, -3.9, 21.82], [-3.71, -5.03, 22.42], [-5.49, -1.65, 24.15], [-7.44, -5.25, 24.8], [-5.18, -2.53, 24.9], [-4.83, -3.49, 25.64], [-5.5, 1.68, 6.85], [-7.33, 3.15, 7.29], [-5.5, 0.52, 7.22], [-9.16, -6.03, 7.61], [-7.33, 2.97, 9.69], [-9.17, -6.23, 10.11], [-7.33, 1.83, 10.15], [-3.67, 0.7, 10.61], [-9.17, -6.56, 12.57], [-7.33, 0.38, 13.06], [-5.5, 3.07, 13.06], [-5.5, 1.94, 13.54], [-7.33, 0.07, 15.49], [-5.5, 1.63, 15.98], [-7.33, 4.32, 15.98], [-7.33, -7.57, 16.46], [-5.5, 1.32, 18.41], [-7.33, 2.88, 18.9], [-5.5, 0.19, 18.9], [-9.17, -6.32, 19.38], [-7.29, 2.6, 21.33], [-9.17, -6.54, 21.83], [-7.32, 1.46, 21.79], [-3.57, 0.29, 22.28], [-5.46, 3.94, 24.22], [-7.26, -0.01, 24.76], [-5.48, 2.71, 24.36], [-5.51, 1.5, 24.45], [-1.83, -3.7, 6.85], [-3.66, -2.23, 7.29], [-1.83, -4.86, 7.22], [-1.83, -0.65, 7.61], [-3.67, -2.41, 9.69], [-1.83, -0.86, 10.11], [-3.67, -3.55, 10.15], [-7.33, 0.7, 10.61], [-1.83, -1.18, 12.57], [-3.67, -5.0, 13.06], [-1.83, -2.31, 13.06], [-1.83, -3.44, 13.54], [-3.67, -5.31, 15.49], [-1.83, -3.75, 15.98], [-3.67, -1.06, 15.98], [-7.33, 3.19, 16.46], [-1.83, -4.06, 18.41], [-3.67, -2.5, 18.9], [-1.83, -5.19, 18.9], [-1.83, -0.94, 19.38], [-3.69, -2.82, 21.34], [-1.83, -1.3, 21.81], [-3.71, -3.93, 21.88], [-7.36, 0.32, 22.24], [-1.87, -1.8, 24.28], [-3.61, -5.55, 24.83], [-1.84, -2.79, 24.96], [-1.79, -3.91, 25.56], [-5.5, -9.08, 6.85], [-7.33, -7.61, 7.29], [-1.83, 0.52, 7.22], [-5.5, -6.03, 7.61], [-7.33, -7.79, 9.69], [-5.5, -6.23, 10.11], [-3.67, 1.83, 10.15], [-3.67, -10.06, 10.61], [-5.5, -6.56, 12.57], [-3.67, 0.38, 13.06], [-5.5, -7.69, 13.06], [-5.5, -8.82, 13.54], [-3.67, 0.07, 15.49], [-5.5, -9.13, 15.98], [-7.33, -6.44, 15.98], [-3.67, -7.57, 16.46], [-1.83, 1.32, 18.41], [-7.33, -7.88, 18.9], [-1.83, 0.19, 18.9], [-5.5, -6.32, 19.38], [-3.68, 2.57, 21.36], [-5.51, -6.61, 21.79], [-3.63, 1.43, 21.82], [-3.8, -10.44, 22.38], [-5.55, -6.96, 24.2], [-3.73, 0.02, 24.72], [-5.89, -7.84, 24.95], [-6.26, -8.78, 25.68], [-9.17, -3.7, 6.85], [-3.66, -7.61, 7.29], [-9.16, -4.86, 7.22], [-9.16, -0.65, 7.61], [-3.67, -7.79, 9.69], [-9.17, -0.86, 10.11], [-3.67, -8.93, 10.15], [-7.33, -4.68, 10.61], [-9.17, -1.18, 12.57], [-3.67, -10.38, 13.06], [-9.17, -2.31, 13.06], [-9.17, -3.44, 13.54], [-3.67, -10.69, 15.49], [-9.17, -3.75, 15.98], [-3.67, -6.44, 15.98], [-7.33, -2.19, 16.46], [-9.17, -4.06, 18.41], [-3.67, -7.88, 18.9], [-9.17, -5.19, 18.9], [-9.17, -0.94, 19.38], [-3.68, -8.21, 21.36], [-9.18, -1.21, 21.79], [-3.74, -9.32, 21.88], [-7.25, -5.02, 22.32], [-9.09, -1.41, 24.16], [-10.93, -5.42, 24.87], [-9.18, -2.62, 24.38], [-9.26, -3.8, 24.59], [-10.11, -5.96, 37.94], [-5.52, 3.0, 37.24], [-8.73, -6.41, 35.51], [-4.15, 2.55, 34.67], [-10.11, -5.96, 32.99], [-5.52, 3.0, 32.15], [-8.73, -6.41, 30.49], [-4.14, 2.55, 29.64], [-7.35, -6.85, 27.98], [-5.51, 3.01, 27.4], [-1.85, 0.31, 37.94], [-0.94, -1.48, 37.24], [-0.48, -0.13, 35.51], [-6.9, 3.45, 34.67], [-1.86, 0.31, 32.99], [-0.94, -1.48, 32.15], [-0.48, -0.13, 30.49], [-6.9, 3.45, 29.67], [-10.1, -5.96, 28.0], [-0.93, -1.49, 27.34], [-4.6, 1.21, 37.94], [-3.69, -0.59, 37.24], [-3.23, 0.76, 35.51], [-2.32, -1.03, 34.67], [-4.61, 1.21, 32.99], [-3.69, -0.59, 32.15], [-3.23, 0.76, 30.48], [-2.32, -1.04, 29.65], [-1.84, 0.3, 27.98], [-3.69, -0.59, 27.27], [-7.36, 2.11, 37.94], [-6.44, 0.31, 37.24], [-5.98, 1.66, 35.51], [-5.07, -0.14, 34.67], [-7.36, 2.11, 32.99], [-6.44, 0.31, 32.15], [-5.98, 1.65, 30.48], [-5.07, -0.14, 29.65], [-4.62, 1.2, 27.96], [-6.44, 0.31, 27.3], [-2.77, -2.38, 37.94], [-1.86, -4.17, 37.24], [-1.4, -2.82, 35.51], [-7.82, 0.76, 34.67], [-2.77, -2.38, 32.99], [-1.86, -4.17, 32.15], [-1.4, -2.83, 30.48], [-7.82, 0.76, 29.63], [-7.34, 2.13, 27.97], [-1.86, -4.1, 27.05], [-5.52, -1.48, 37.94], [-4.61, -3.28, 37.24], [-4.15, -1.93, 35.51], [-3.23, -3.72, 34.67], [-5.52, -1.48, 32.99], [-4.61, -3.28, 32.15], [-4.15, -1.93, 30.48], [-3.23, -3.71, 29.61], [-2.77, -2.33, 27.94], [-4.64, -3.32, 27.1], [-8.27, -0.58, 37.94], [-7.36, -2.38, 37.24], [-6.9, -1.03, 35.51], [-5.98, -2.83, 34.67], [-8.27, -0.58, 32.99], [-7.36, -2.38, 32.15], [-6.9, -1.03, 30.47], [-5.98, -2.82, 29.64], [-5.54, -1.46, 27.96], [-7.36, -2.36, 27.31], [-3.69, -5.07, 37.94], [-2.77, -6.86, 37.24], [-2.31, -5.51, 35.51], [-8.73, -1.93, 34.67], [-3.69, -5.06, 32.99], [-2.77, -6.86, 32.15], [-2.32, -5.51, 30.48], [-8.74, -1.93, 29.64], [-8.27, -0.59, 27.96], [-2.78, -6.82, 27.34], [-6.44, -4.17, 37.94], [-5.52, -5.97, 37.24], [-5.06, -4.62, 35.51], [-4.15, -6.41, 34.67], [-6.44, -4.17, 32.99], [-5.52, -5.96, 32.15], [-5.06, -4.62, 30.48], [-4.15, -6.42, 29.67], [-3.71, -5.1, 27.98], [-5.51, -5.95, 27.31], [-9.19, -3.27, 37.94], [-8.27, -5.07, 37.24], [-7.82, -3.72, 35.51], [-6.9, -5.52, 34.67], [-9.19, -3.27, 32.99], [-8.27, -5.07, 32.15], [-7.81, -3.72, 30.48], [-6.89, -5.52, 29.66], [-6.47, -4.18, 27.98], [-8.25, -5.09, 27.31], [-4.6, -7.75, 37.94], [-3.69, -9.55, 37.24], [-3.23, -8.2, 35.51], [-9.65, -4.62, 34.67], [-4.61, -7.75, 32.99], [-3.69, -9.55, 32.15], [-3.23, -8.21, 30.48], [-9.64, -4.61, 29.65], [-9.19, -3.27, 27.93], [-3.71, -9.56, 27.29], [-7.36, -6.86, 37.94], [-6.44, -8.65, 37.24], [-5.98, -7.3, 35.51], [-5.07, -9.1, 34.67], [-7.36, -6.86, 32.99], [-6.44, -8.65, 32.15], [-5.98, -7.31, 30.49], [-5.07, -9.1, 29.64], [-4.58, -7.76, 27.98], [-6.42, -8.66, 27.14]], "largest_force_eV_per_A": 0.233}, "run_times": ["structure search with the learned potential PET-MAD and D3 (260 atoms): 917 s on 16 vCPUs (AMD EPYC).", "r²SCAN+rVV10 potentials and edges of a bulk crystal in our DFT code (4 atoms): 5 s on 16 vCPUs (AMD EPYC).", "HSE06 band edges of a bulk crystal in our DFT code (4 atoms): 8 s on 16 vCPUs (Intel Xeon).", "r²SCAN+rVV10 relaxation of a slab in our DFT code, 3 runs (120 to 260 atoms): 91 to 969 s each on 16 vCPUs (AMD EPYC, Intel Xeon).", "r²SCAN+rVV10 single point of a slab in our DFT code (260 atoms): 377 s on 60 vCPUs (Intel Xeon).", "r²SCAN+rVV10 single point of a slab in our DFT code, 2 runs (120 to 140 atoms): 63 to 182 s each on 16 vCPUs (AMD EPYC)."]}